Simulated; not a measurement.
{"formula": "TlOsOCl4", "space_group": "C2/m", "property": "magnetic ground state among collinear orders", "method": {"name": "r²SCAN+rVV10", "program": "dft", "known_error": "On insulators without a U in our tests, it told rightly whether a magnet has a net moment or is an antiferromagnet in 124 of 135, missed measured ordered moments by 0.4 μB on average, and gave an order to 9 of 22 that really have none. Its competing phases and elements may have used any of our builds. Put on one zero, their energies agreed within 0.13 meV per atom in nine of ten, but about one magnetic run in fifty ended in another state."}, "notes": ["The moments are spins alone, and a site's is that within a sphere whose radius is about 0.4 of its atom's shortest bond. That holds only a third to three quarters of a 4d or 5d ion's spin.", "A label such as Cl1 counts that element's sites, in the structure's order.", "The values with spin–orbit coupling rest on a further run, with no atom moved and the spins started along c. All the others leave it out.", "The ground state's two gaps alone don't show whether spin–orbit coupling has inverted the bands.", "Without a U, the gap in r²SCAN+rVV10 of a compound with moments on an open d shell can be several times too narrow.", "The magnetic orders were compared without spin–orbit coupling, which is strong on Os, and can change which is lowest."], "caution": "Some of these results are doubtful; see the notes after them.", "structure": {"cell": {"a": 11.926, "b": 3.726, "c": 7.319, "beta": 108.94}, "sites": [["Tl", "2a", 0, 0, 0], ["Os", "2d", 0, 0.5, 0.5], ["O", "2c", 0, 0, 0.5], ["Cl", "4i", 0.3509, 0, 0.1975], ["Cl", "4i", 0.3588, 0, 0.6577]], "relaxed_in": "r²SCAN+rVV10", "starting_structure": "a guess, made by putting other elements into another crystal's structure, and relaxing or resizing it with learned potentials"}, "values": {"magnetic_order": "antiferromagnetic", "kind_of_order_is_decided_in_this_method": true, "net_moment_μB_per_formula_unit": 0.0, "site_moments_μB": {"Os": [0.81, -0.81], "Cl1": [0.04, -0.04], "Cl2": [0.05, -0.05]}, "with_spin_orbit": {"sizes_of_spin_moments_μB": {"Os": 0.68}}, "without_it_on_the_same_k_points": {"sizes_of_spin_moments_μB": {"Os": 0.81}}, "list_of_orders": [{"order": "spins opposed in all of the Os–Os pairs at 3.68 Å, half at 6.20 Å and all at 7.32 Å (0.6 μB on Os)", "energy_meV_per_magnetic_atom": -6.7}, {"order": "spins opposed in none of the Os–Os pairs at 3.68 Å, all at 6.20 Å and all at 7.32 Å (0.2 μB on Os)", "energy_meV_per_magnetic_atom": -4.0}, {"order": "the ground state's order (spins opposed in all of the Os–Os pairs at 3.68 Å, half at 6.20 Å and none at 7.32 Å)", "energy_meV_per_magnetic_atom": -0.5}, {"order": "parallel spins (0.1 μB on Os)", "energy_meV_per_magnetic_atom": 0}]}, "ground_state": {"method": "r²SCAN+rVV10", "program": "dft", "energy_above_hull_meV_per_atom": 0}, "notes_on_the_results": {"notes": ["By their coarse meshes of k-points, the list's energies can be several meV off.", "Spins are opposed in all of the Os–Os pairs at 3.73 Å. The spins form alternating (110) layers, 3.5 Å apart. The pairs that O bridges at over 140° are Os–O–Os at 3.73 Å (180°), all opposed.", "This is the lowest state found from 11 collinear starts. The list's distances and energies, per Os, are from rougher runs with fewer k-points, on the structure relaxed from parallel spins. With the two compared states relaxed and with the full k-points, this state lies 37 meV per Os below the state without moments. The order that is lowest in the list has no final run to set against this one, so the pattern of the opposed spins is in doubt. The list leaves out the state without moments, which lies at +7.7.", "This order ends lower than in the list, after a relaxation that strains the crystal by up to 1.2%."]}}